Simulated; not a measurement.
{"material": "P-42₁m BaS₃(100) on P4₃2₁2 Cu₂S(102)", "family": "junctions of semiconductors and insulators", "design": {"substrate": "Cu2S", "film": "BaS3", "fit": 1}, "method": "One abrupt interface between two stoichiometric slabs in vacuum, at 0 K, with the film strained to the substrate. Indices are on the axes of each space group's standard setting. Each crystal was relaxed beforehand in r²SCAN+rVV10 in VASP. The learned potential PET-MAD ranked its faces and endings, and with D3 chose the arrangement, and but for magnetic metals and some other magnets set the film's thinning and inner displacements and each slab's far face, which DFT holds as they are. r²SCAN+rVV10 in our DFT code (PAW, 480 eV, dipole correction) relaxed up to 6 Å on each side of the interface, and the same atoms of each slab alone, for up to three pairs of endings. The values are those of the pair with the highest work of separation less the cost of its two cuts, which is the potential's less what the bare slabs gain in DFT. Band edges are those of the unstrained bulk crystals in HSE06, plus any spin–orbit shift from r²SCAN in VASP, lined up by the atoms' potentials in each slab's middle, and followed to the interface along any field there.", "check_against_measurements": {"summary": "The valence offsets were compared with published measurements on 103 pairs, whatever face was measured, and the conduction offsets on 40, many of them derived from measured gaps. They were 0.91 and 0.93 eV off (root mean square). Half of the valence offsets were within 0.38 eV, but 19 missed by over 1 eV, and the worst by 3.9 eV. Sorted afterwards, those with a face that is said to be made neutral by a partly filled plane, or with a warning of a field, did no better than predicting no change, and those with a gap of over 6 eV were about 1.2 eV off. The work and the dipole are unchecked. About a fifth of the library was added after this comparison: most of its magnets, ordered alloys and semimetals, every crystal of over 24 atoms, and those with Pr, Nd or a noble gas.", "properties": {"valence offset": {"bar": "missed, with a mean error in a change of 0.92 eV, against a bar of 0.35 and 1.76 for predicting no change", "least_change_taken_as_resolved": "0.95 eV"}, "conduction offset": {"bar": "missed, with a mean error in a change of 0.70 eV, against a bar of 0.35 and 1.42 for predicting no change", "least_change_taken_as_resolved": "0.95 eV"}}}, "warnings": ["Nothing tests how far the two crystals would react in time, or whether this interface could be grown. Other faces, endings or oxygen contents can give very different values."], "caution": "Some of these results are doubtful; see the notes after them.", "substrate": {"formula": "Cu2S", "space_group": "P4_32_12", "lattice_lengths_A": [3.968, 3.968, 11.116], "face": "(102)", "cells_in_the_ending": 1, "outer_planes_before_relaxing": "Cu₃, Cu₂S₄ at 1.1 Å, Cu₃ at 2.2 Å", "on_the_relaxed_bare_face": "each element's outermost atom lies at a depth of 0.0 Å for S and 0.2 Å for Cu", "hse06_gap_eV": 1.32, "r2scan_rvv10_gap_without_spin_orbit_coupling_eV": 0.51, "spin_orbit_coupling_included": true, "bare_ionisation_energy_eV": 5.59, "bare_electron_affinity_eV": 4.27}, "film": {"formula": "BaS3", "space_group": "P-42_1m", "lattice_lengths_A": [6.869, 6.869, 4.164], "face": "(100)", "cells_in_the_ending": 1, "outer_planes_before_relaxing": "S, BaS at 1.2 Å, S at 2.5 Å", "on_the_relaxed_bare_face": "each element's outermost atom lies at a depth of 0.0 Å for S and 1.5 Å for Ba", "note": "The lattice lengths are the unstrained crystal's, and the bare levels the strained film's.", "hse06_gap_eV": 2.45, "r2scan_rvv10_gap_without_spin_orbit_coupling_eV": 1.77, "spin_orbit_coupling_included": true, "bare_ionisation_energy_eV": 5.89, "bare_electron_affinity_eV": 3.44}, "fit": "2 cells of BaS₃(100) on 1 of Cu₂S(102), with [001] along [010], in 54.2 Å² and 132 atoms; the film is strained by −0.6% and −4.7% in the plane and +1.9% along its normal", "values": {"valence_offset_eV": -0.8, "conduction_offset_eV": 0.33, "work_of_separation_J_per_m2": 0.68, "shortest_distance_across_A": 2.27, "interface_dipole_eV": -0.5, "alignment": "straddling (type I), with the lower conduction edge in Cu₂S and the higher valence edge in Cu₂S"}, "standard_errors": {}, "definitions": {"valence_offset_eV": "The film's valence edge less the substrate's.", "conduction_offset_eV": "The film's conduction edge less the substrate's.", "work_of_separation_J_per_m2": "The energy to part the interface into two relaxed slabs, with the film still strained.", "shortest_distance_across_A": "The shortest distance between an atom of the substrate and one of the film.", "interface_dipole_eV": "How far joining raises the film's levels against the substrate's, from where a common vacuum level puts them."}, "search": ["the learned potential PET-MAD, with D3's dispersion, relaxed 32 placings, and has a work of separation of 0.76 J/m² for this one", "Cu₂S ends, before relaxing and in one cell of its face, in Cu₃, Cu₂S₄ at 1.1 Å, Cu₃ at 2.2 Å", "BaS₃ ends, before relaxing and in one cell of its face, in S, BaS at 1.2 Å, S at 2.5 Å"], "other_endings": [], "bonding": "shortest distance across 2.27 Å (S–Cu, the film's atom first); contacts within 1.17 times their covalent radii and 0.7 Å of both atoms' shortest: S–Cu 5.5 per nm² at 2.27–2.40 Å, Ba–S 1.8 per nm² at 3.72 Å, Ba–Cu 1.8 per nm² at 3.85 Å", "structure": {"cell_A": [[3.968, 0.0, 0.0], [0.0, 13.659, 0.0], [0.0, 0.0, 56.0]], "symbols": "Cu Cu Cu S S Cu Cu S S Cu Cu Cu Cu Cu Cu S S Cu Cu S S Cu Cu Cu Cu Cu Cu S S Cu Cu S S Cu Cu Cu Cu Cu Cu S S Cu Cu S S Cu Cu Cu Cu Cu Cu S S Cu Cu S S Cu Cu Cu Cu Cu Cu S S Cu Cu S S Cu Cu Cu Cu Cu Cu S S Cu Cu S S Cu Cu Cu S Ba S S S Ba S S S Ba S S S Ba S S S Ba S S S Ba S S S Ba S S S Ba S S S Ba S S S Ba S S S Ba S S S Ba S S", "substrate_atoms": 84, "positions_from_the_learned_potential_A": [[1.91, 0.83, 6.92], [2.11, 7.95, 7.13], [3.94, 3.97, 7.52], [3.9, 13.42, 6.75], [1.58, 10.09, 7.0], [3.54, 11.16, 7.16], [1.98, 5.47, 7.56], [1.96, 3.07, 7.33], [3.94, 6.67, 7.16], [1.17, 12.66, 8.47], [0.18, 8.63, 8.49], [3.83, 1.24, 8.48], [1.45, 3.65, 9.6], [2.12, 10.28, 9.17], [0.12, 5.94, 9.34], [0.01, 2.07, 10.54], [2.02, 12.26, 10.47], [0.05, 13.42, 10.63], [1.52, 7.88, 10.58], [2.1, 5.65, 10.52], [3.56, 9.07, 10.61], [1.98, 1.76, 11.58], [0.65, 10.86, 11.59], [3.32, 4.04, 11.6], [1.33, 5.94, 12.66], [2.64, 12.78, 12.67], [3.96, 8.22, 12.68], [0.01, 4.43, 13.74], [1.97, 1.01, 13.74], [0.01, 2.15, 13.74], [1.99, 10.14, 13.75], [1.99, 7.86, 13.75], [3.96, 11.27, 13.75], [1.98, 4.06, 14.81], [0.65, 13.17, 14.82], [3.32, 6.34, 14.83], [1.33, 8.25, 15.89], [2.64, 1.43, 15.9], [3.96, 10.53, 15.91], [0.01, 6.74, 16.97], [1.97, 3.32, 16.97], [0.01, 4.46, 16.97], [1.99, 12.44, 16.98], [1.99, 10.16, 16.98], [3.96, 13.58, 16.98], [1.98, 6.37, 18.04], [0.65, 1.81, 18.05], [3.32, 8.65, 18.06], [1.33, 10.56, 19.12], [2.64, 3.73, 19.13], [3.96, 12.83, 19.14], [0.01, 9.04, 20.2], [1.97, 5.63, 20.2], [0.01, 6.76, 20.2], [1.99, 1.09, 20.21], [1.99, 12.47, 20.21], [3.96, 2.22, 20.21], [1.98, 8.68, 21.27], [0.65, 4.12, 21.28], [3.32, 10.95, 21.29], [1.33, 12.86, 22.35], [2.64, 6.04, 22.36], [3.96, 1.48, 22.37], [0.17, 11.25, 23.42], [1.74, 7.88, 23.39], [3.67, 9.04, 23.28], [2.18, 3.53, 23.29], [1.94, 1.23, 23.45], [0.16, 4.65, 23.47], [2.15, 10.93, 24.59], [0.15, 6.7, 24.56], [3.29, 13.21, 24.12], [1.71, 2.21, 25.44], [2.44, 8.48, 25.51], [3.49, 4.08, 25.52], [3.65, 13.59, 26.36], [2.04, 10.33, 26.78], [0.1, 11.41, 26.67], [1.45, 5.68, 26.57], [1.98, 3.57, 27.15], [3.47, 6.75, 26.72], [1.72, 0.35, 27.3], [0.48, 8.76, 27.21], [3.91, 2.23, 27.27], [0.67, 11.13, 49.25], [2.72, 9.17, 47.75], [3.52, 12.39, 48.07], [0.67, 6.82, 46.78], [0.78, 10.36, 45.62], [2.71, 12.57, 44.42], [1.91, 9.13, 44.38], [0.78, 7.91, 43.16], [0.65, 11.32, 42.15], [2.69, 9.15, 40.9], [3.5, 12.56, 40.9], [0.65, 6.97, 39.66], [0.78, 10.39, 38.65], [2.7, 12.56, 37.4], [1.89, 9.15, 37.4], [0.78, 7.91, 36.16], [0.65, 11.32, 35.15], [2.7, 9.1, 33.93], [3.49, 12.55, 33.9], [0.66, 6.91, 32.6], [0.78, 10.38, 31.74], [2.68, 12.48, 30.51], [1.94, 9.16, 30.5], [0.78, 7.97, 29.29], [0.67, 4.3, 49.25], [2.72, 2.34, 47.75], [3.52, 5.56, 48.07], [0.67, 13.65, 46.78], [0.78, 3.53, 45.62], [2.71, 5.74, 44.42], [1.91, 2.3, 44.38], [0.78, 1.08, 43.16], [0.65, 4.49, 42.15], [2.69, 2.32, 40.9], [3.5, 5.73, 40.9], [0.65, 0.14, 39.66], [0.78, 3.56, 38.65], [2.7, 5.73, 37.4], [1.89, 2.32, 37.4], [0.78, 1.08, 36.16], [0.65, 4.49, 35.15], [2.7, 2.3, 33.93], [3.5, 5.69, 33.87], [0.66, 0.11, 32.63], [0.79, 3.51, 31.61], [2.72, 5.72, 30.4], [1.93, 2.23, 30.45], [0.7, 1.05, 29.2]], "relaxed_positions_A": [[1.91, 0.83, 6.92], [2.11, 7.95, 7.13], [3.94, 3.97, 7.52], [3.9, 13.42, 6.75], [1.58, 10.09, 7.0], [3.54, 11.16, 7.16], [1.98, 5.47, 7.56], [1.96, 3.07, 7.33], [3.94, 6.67, 7.16], [1.17, 12.66, 8.47], [0.18, 8.63, 8.49], [3.83, 1.24, 8.48], [1.45, 3.65, 9.6], [2.12, 10.28, 9.17], [0.12, 5.94, 9.34], [0.01, 2.07, 10.54], [2.02, 12.26, 10.47], [0.05, 13.42, 10.63], [1.52, 7.88, 10.58], [2.1, 5.65, 10.52], [3.56, 9.07, 10.61], [1.98, 1.76, 11.58], [0.65, 10.86, 11.59], [3.32, 4.04, 11.6], [1.33, 5.94, 12.66], [2.64, 12.78, 12.67], [3.96, 8.22, 12.68], [0.01, 4.43, 13.74], [1.97, 1.01, 13.74], [0.01, 2.15, 13.74], [1.99, 10.14, 13.75], [1.99, 7.86, 13.75], [3.96, 11.27, 13.75], [1.98, 4.06, 14.81], [0.65, 13.17, 14.82], [3.32, 6.34, 14.83], [1.33, 8.25, 15.89], [2.64, 1.43, 15.9], [3.96, 10.53, 15.91], [0.01, 6.74, 16.97], [1.97, 3.32, 16.97], [0.01, 4.46, 16.97], [1.99, 12.44, 16.98], [1.99, 10.16, 16.98], [3.96, 13.58, 16.98], [1.98, 6.37, 18.04], [0.65, 1.81, 18.05], [3.32, 8.65, 18.06], [1.33, 10.56, 19.12], [2.64, 3.73, 19.13], [3.96, 12.83, 19.14], [0.01, 9.04, 20.2], [1.97, 5.63, 20.2], [0.01, 6.76, 20.2], [1.99, 1.09, 20.21], [1.99, 12.47, 20.21], [3.96, 2.22, 20.21], [1.98, 8.68, 21.27], [0.65, 4.12, 21.28], [3.32, 10.95, 21.29], [1.33, 12.86, 22.35], [2.64, 6.04, 22.36], [3.96, 1.48, 22.37], [0.17, 11.25, 23.43], [1.72, 7.86, 23.38], [3.65, 9.03, 23.33], [2.15, 3.55, 23.35], [1.93, 1.25, 23.47], [0.12, 4.65, 23.47], [2.14, 10.94, 24.61], [0.18, 6.69, 24.63], [3.29, 13.21, 24.09], [1.76, 2.21, 25.49], [2.41, 8.43, 25.51], [3.51, 4.09, 25.57], [3.51, 13.6, 26.35], [2.12, 10.32, 26.79], [0.23, 11.49, 26.72], [1.46, 5.65, 26.63], [2.01, 3.55, 27.23], [3.48, 6.74, 26.78], [1.55, 0.21, 27.28], [0.46, 8.81, 27.19], [3.95, 2.21, 27.26], [0.67, 11.12, 49.24], [2.71, 9.15, 47.74], [3.52, 12.37, 48.06], [0.67, 6.8, 46.77], [0.77, 10.34, 45.62], [2.7, 12.55, 44.41], [1.91, 9.12, 44.37], [0.78, 7.89, 43.15], [0.64, 11.3, 42.14], [2.69, 9.13, 40.89], [3.5, 12.54, 40.89], [0.65, 6.95, 39.65], [0.77, 10.37, 38.64], [2.7, 12.54, 37.39], [1.89, 9.13, 37.4], [0.78, 7.89, 36.15], [0.64, 11.3, 35.14], [2.7, 9.06, 33.88], [3.48, 12.52, 33.9], [0.65, 6.84, 32.56], [0.8, 10.38, 31.75], [2.68, 12.44, 30.46], [1.97, 9.15, 30.54], [0.8, 8.0, 29.28], [0.67, 4.29, 49.24], [2.71, 2.32, 47.74], [3.52, 5.55, 48.06], [0.67, 13.63, 46.77], [0.77, 3.51, 45.62], [2.7, 5.72, 44.41], [1.91, 2.29, 44.37], [0.78, 1.06, 43.15], [0.64, 4.47, 42.14], [2.69, 2.3, 40.89], [3.5, 5.71, 40.89], [0.65, 0.12, 39.65], [0.77, 3.54, 38.64], [2.7, 5.71, 37.39], [1.89, 2.3, 37.4], [0.78, 1.06, 36.15], [0.64, 4.47, 35.14], [2.7, 2.29, 33.88], [3.49, 5.66, 33.85], [0.65, 0.07, 32.62], [0.8, 3.51, 31.59], [2.72, 5.68, 30.26], [1.94, 2.2, 30.46], [0.69, 1.02, 29.22]], "largest_force_eV_per_A": 0.042}, "notes_on_the_results": {"warnings": ["Alone, the slab of Cu₂S has rearranged, moving an atom of Cu by 1.4 Å. Its bare levels are that slab's, and the work is measured against it."]}, "run_times": ["structure search with the learned potential PET-MAD and D3 (132 atoms): 433 s on 16 vCPUs (AMD EPYC).", "r²SCAN+rVV10 potentials and edges of a bulk crystal in our DFT code, 2 runs (8 to 12 atoms): 10 to 11 s each on 16 vCPUs (Intel Xeon).", "HSE06 band edges of a bulk crystal in our DFT code, 2 runs (8 to 12 atoms): 13 to 15 s each on 16 vCPUs (AMD EPYC, Intel Xeon).", "r²SCAN+rVV10 relaxation of a slab in our DFT code, 3 runs (48 to 132 atoms): 48 to 575 s each on 16 vCPUs (AMD EPYC).", "r²SCAN+rVV10 single point of a slab in our DFT code, 3 runs (48 to 132 atoms): 29 to 287 s each on 16 vCPUs (AMD EPYC)."]}